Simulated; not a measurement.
{"film": "amorphous In–Ga–Zn oxide (In:Ga:Zn = 1:1:4)", "defect": "an oxygen vacancy", "series": "Oxygen vacancies in amorphous In–Ga–Zn oxide (In:Ga:Zn = 1:1:4), from site to site", "method": "Plane-wave PAW DFT in our DFT code, at the one k-point (¼, ¼, ¼) and at the film's own fixed lattice. r²SCAN found the structures, with the middle of a smooth cutoff at 330 eV in the searches and then at 540 eV. HSE06, DD-PBE0 and HISS are single points at those structures, at 510 eV. DD-PBE0 has 1/ε∞ = 0.272 of exact exchange, by the film's calculated ε∞, and HISS is a double range-separated hybrid. An even number of electrons was relaxed without spin, and then tested for a lower magnetic state in r²SCAN, but in the hybrids only at saddles with a narrow gap. \"HSE06, relaxed\" is no single point, but has each structure converged again in HSE06. At each charge DFT relaxed starting structures about the site, and for a full shell that stayed there a learned potential proposed more. The lowest form at the site was taken, which needn't be the lowest in the cell. Where hops were searched, it then settled, step by step, into any lower minimum that it reaches with its electrons kept, either over less than 0.2 eV or, if that minimum is no hop away, by a way no higher than its lowest hop. Values are for the settled form unless they say otherwise. A vacancy lies at that O site of the perfect film which is left over when all O are matched to those by the least movement, so it can move while trapped electrons stay on some of the same metals. An ionised one often settles at another site, and its main level then includes that move. Annealing, which wasn't done, would let an ionised one find lower sites and the glass close up further about it, and so raise its levels. A hop moves an O or H by over 1.5 Å to another site, or changes what an H is bonded to. It keeps any trapped electrons at every minimum and saddle on its way, and in r²SCAN has a barrier back of at least 0.15 eV. Its barrier is r²SCAN's highest saddle over the start, with no zero-point energy or correction for images. Where it has several, those within 0.1 eV of that one were tested too, and some lower ones, as where its prefactor is large. Its rate adds the waiting time over any of them that lengthens the wait by a quarter or more in some method. An untested one may still be the slowest. A rate is along that one way, and counts no time in any minimum but the start. A hop's end may fall further. A single hop may be undone, so these aren't the activation energies of diffusion. Climbing-image nudged elastic bands (NEBs) ran towards the likeliest neighbouring minima. A saddle was sought at each hump, and any that converged was relaxed down both sides, until saddles, or NEBs with no hump, joined the two ends, or a few rounds had run. The lowest hops found are given, with each sort of end in turn. Rates are from harmonic transition-state theory with quantum modes and no thermal expansion, times Skodje and Truhlar's tunnelling factor for a parabolic barrier. A prefactor is one saddle's rate divided by exp(−barrier/kT), so it includes the zero-point energy, which the barrier leaves out. Every method's rate has r²SCAN's prefactor, in which any other mode within 15 cm⁻¹ of zero counts as 15. The modes are the whole cell's, at the lower cutoff. Structures and charges are r²SCAN's. In, Ga and Zn count as bonded to O within 2.65, 2.35 and 2.5 Å, and to H within 2.45, 2.2 and 2.25. A bond to O is broken or made if it passes that by 0.15 Å on both sides. Coordinates are in Å from the O, the vacant site, the H or the middle of two H.", "film's_making": "The film is modelled by 6 cubic, periodic and stoichiometric cells of 156 atoms, with no surface and no hydrogen of their own. A learned potential cooled each from a melt, at 10 K/ps from 1,900 to 700 K, at no pressure. 2 more of this film's cells were dropped for beginning to crystallise. r²SCAN relaxed the cells to zero pressure, though a cube keeps a shear stress of about 1 GPa, and aged them: it put a vacancy (neutral, and +2) or a proton at each O, or a hydride beside each metal atom, relaxed, undid that and relaxed again, and kept any form that was over 0.04 eV lower with no O–O or metal–metal bond. A wider search can still find lower ones. A sputtered or ALD film isn't made so, and its structure may differ.", "known_errors": "At 34 sites r²SCAN's search was repeated with twice the effort and another seed. Of their 50 lowest barriers, 37 stayed within 0.05 eV. The rest moved by a median of 24%, and three several-fold, mostly as the defect began in another form. At the full cutoff and with opposite finite differences, 12 hops' r²SCAN prefactors moved by 0.08 of a decade (root mean square; 20%), but the harmonic approximation itself wasn't tested. Converged again in cells eight times as large, in r²SCAN at the lower cutoff, 61 barriers moved by 0.10 eV (root mean square; 12% of their mean), and most where the defect rearranges the film widely. Nine more had saddles whose filled level lay over r²SCAN's conduction edge or within 0.3 eV of it, and at least four of those ionised. Even with their electrons kept at the defect, the nine fell by 25% on average (17% in HSE06 at those structures), and two by over 75%. At the same structures, 31 r²SCAN barriers differed in VASP by 0.05 eV (root mean square; 6%). Against the RPA at the same structures, 36 barriers of defects with H were on average 12% lower in r²SCAN, and 7 to 8% in HSE06 and DD-PBE0, while HISS's scattered by 12%. For 24 of bare vacancies, the root mean square difference was 5% in HSE06 and DD-PBE0, 10% in r²SCAN and 14% in HISS. ", "lab_check": "We found no measured barrier or rate that is known to be this defect's, so these values are unchecked. Models of films' anneals and transistors' drift that were built on like calculations have missed their tests against measurements.", "cell": {"atoms": "In12 Ga12 Zn48 O84", "side_Å": 12.46, "film's_density_g/cm³": 5.7}, "site": "cell 3, site 128 (InZn3), an O that was chosen at random, apart from its cell's others", "charges": [{"charge": "+2", "start": {"vacant_O_site_in_the_perfect_film": {"its_metals_(and_how_many_O_each_has)": "Zn at 1.91 Å (5 O), Zn at 1.95 Å (4 O), Zn at 1.96 Å (4 O), In at 2.18 Å (6 O)", "Bader_charge_e": -1.29, "electron's_potential_energy_over_the_mean_at_O_eV": 0.32}}, "search": "12 relaxations at neighbouring places, 19 NEBs and 18 saddles", "hops": [{"hop": "the vacancy moves", "saddles_on_the_way": 2, "film's_change": {"furthest_move": "O by 2.49 Å", "move_over_0.5_Å": "3 O", "bonds_broken": "1 In–O, 1 Ga–O and 2 Zn–O", "bonds_made": "1 In–O and 2 Zn–O"}, "saddle": {"its_unstable_mode_moves_most": "O", "moving_O's_metals": "Zn at 1.90 Å (4 O), Zn at 2.00 Å (4 O), Zn at 2.11 Å (6 O)", "atoms_within_3.5_Å_of_the_moving_O_xyz": "O 0.00 0.00 0.00; Zn -0.60 1.74 -0.47; Zn 1.78 -0.68 -0.62; Zn -1.57 -0.86 1.11; Ga -0.80 -1.50 -1.92; O 0.85 -2.20 -1.40; In 1.14 -0.79 2.44; O -1.82 -2.12 -0.45; O -0.02 -2.30 1.72; O -0.30 2.60 1.30; O -0.87 0.18 2.84; Zn 1.67 2.19 1.58; O -0.24 -0.29 -3.21; O 2.78 -1.27 1.04; O 0.35 2.59 -2.01; Zn -0.24 -3.43 -0.21; O -3.40 0.41 0.69", "imaginary_wavenumber_cm⁻¹": 126}, "end": {"metals_about_the_emptied_site": "GaZn3"}, "end_over_the_start_eV": {"r²SCAN": -0.01, "HSE06": -0.02, "DD-PBE0": -0.02, "HISS": 0.02, "HSE06, relaxed": -0.03}, "barrier_eV": {"r²SCAN": 0.4, "HSE06": 0.44, "DD-PBE0": 0.46, "HISS": 0.54, "HSE06, relaxed": 0.44}, "barrier's_range_across_methods": {"eV": 0.14, "percent_of_their_mean": 31}, "zero-point_change_eV": -0.04, "rates": {"100 °C": {"prefactor_THz": 11.0, "log10_of_the_rate_per_second": {"r²SCAN": 7.6, "HSE06": 7.0, "DD-PBE0": 6.9, "HISS": 5.7, "HSE06, relaxed": 7.1}, "range_in_decades": 1.9}, "250 °C": {"prefactor_THz": 9.2, "log10_of_the_rate_per_second": {"r²SCAN": 9.1, "HSE06": 8.7, "DD-PBE0": 8.6, "HISS": 7.7, "HSE06, relaxed": 8.7}, "range_in_decades": 1.4}, "400 °C": {"prefactor_THz": 8.6, "log10_of_the_rate_per_second": {"r²SCAN": 9.9, "HSE06": 9.6, "DD-PBE0": 9.5, "HISS": 8.9, "HSE06, relaxed": 9.6}, "range_in_decades": 1.0}}}, {"hop": "the vacancy moves", "saddles_on_the_way": 2, "at_the_highest": "a rearrangement on the way", "film's_change": {"furthest_move": "O by 1.61 Å", "move_over_0.5_Å": "3 O and 3 Zn", "bonds_broken": "1 In–O and 4 Zn–O", "bonds_made": "5 Zn–O"}, "saddle": {"its_unstable_mode_moves_most": "O", "moving_O's_metals": "Zn at 1.92 Å (4 O), In at 2.12 Å (5 O), Zn at 2.19 Å (4 O)", "atoms_within_3.5_Å_of_the_moving_O_xyz": "O 0.00 0.00 0.00; Zn -0.41 -0.19 1.86; In -0.14 1.51 -1.49; Zn -2.06 -0.61 -0.38; O -1.80 0.32 -2.06; O -2.47 0.22 1.41; In 1.29 1.97 1.78; O 2.04 -1.08 1.96; O -0.57 1.71 2.53; O -1.13 2.91 -0.22; Zn 0.10 -3.18 -0.53; O 0.67 -2.50 -2.20; Zn -2.32 2.22 1.33", "imaginary_wavenumber_cm⁻¹": 81}, "end": {"metals_about_the_emptied_site": "In2Zn2"}, "end_over_the_start_eV": {"r²SCAN": 0.43, "HSE06": 0.45, "DD-PBE0": 0.47, "HISS": 0.57, "HSE06, relaxed": 0.44}, "barrier_eV": {"r²SCAN": 0.63, "HSE06": 0.69, "DD-PBE0": 0.72, "HISS": 0.88, "HSE06, relaxed": 0.69}, "barrier's_range_across_methods": {"eV": 0.26, "percent_of_their_mean": 35}, "zero-point_change_eV": -0.06, "rates": {"100 °C": {"prefactor_THz": 30.0, "log10_of_the_rate_per_second": {"r²SCAN": 5.0, "HSE06": 4.1, "DD-PBE0": 3.7, "HISS": 1.6, "HSE06, relaxed": 4.2}, "range_in_decades": 3.5}, "250 °C": {"prefactor_THz": 24.0, "log10_of_the_rate_per_second": {"r²SCAN": 7.3, "HSE06": 6.7, "DD-PBE0": 6.4, "HISS": 4.9, "HSE06, relaxed": 6.8}, "range_in_decades": 2.5}, "400 °C": {"prefactor_THz": 22.0, "log10_of_the_rate_per_second": {"r²SCAN": 8.6, "HSE06": 8.2, "DD-PBE0": 7.9, "HISS": 6.7, "HSE06, relaxed": 8.2}, "range_in_decades": 1.9}}}, {"hop": "the vacancy moves", "saddles_on_the_way": 3, "at_the_highest": "a rearrangement on the way", "film's_change": {"furthest_move": "O by 2.07 Å", "move_over_0.5_Å": "2 O and 2 Zn", "bonds_broken": "2 Zn–O", "bonds_made": "2 Zn–O"}, "saddle": {"its_unstable_mode_moves_most": "Zn", "moving_O's_metals": "Zn at 1.86 Å (4 O), Zn at 1.93 Å (4 O), Zn at 1.94 Å (4 O)", "atoms_within_3.5_Å_of_the_moving_O_xyz": "O 0.00 0.00 0.00; Zn 0.15 1.56 1.00; Zn -0.25 -1.60 1.05; Zn 0.76 0.06 -1.78; O 2.69 -0.56 -1.22; Zn -2.84 -0.97 0.53; O -0.33 -1.28 -2.76; O -1.28 1.44 2.43; Zn 2.53 -1.76 0.54; O -0.91 -2.99 -0.32; O -1.89 -1.47 2.12; Ga -1.61 -2.24 -1.88; O 1.27 1.98 -2.40; O 1.24 -2.43 2.01; O 1.47 2.03 2.41; O -3.02 -1.16 -1.31", "imaginary_wavenumber_cm⁻¹": 29}, "end": {"metals_about_the_emptied_site": "InZn3"}, "end_over_the_start_eV": {"r²SCAN": 0.4, "HSE06": 0.31, "DD-PBE0": 0.3, "HISS": 0.22, "HSE06, relaxed": 0.29}, "barrier_eV": {"r²SCAN": 0.68, "HSE06": 0.78, "DD-PBE0": 0.81, "HISS": 0.95, "HSE06, relaxed": 0.78}, "barrier's_range_across_methods": {"eV": 0.27, "percent_of_their_mean": 33}, "zero-point_change_eV": -0.08, "other_saddles_that_slow_it": [{"over_r²SCAN's_highest_eV": {"r²SCAN": -0.02, "HSE06": -0.15, "DD-PBE0": -0.18, "HISS": -0.34}, "imaginary_wavenumber_cm⁻¹": 59, "zero-point_change_eV": 0.01, "prefactor_THz": {"100 °C": 3.2, "250 °C": 3.5, "400 °C": 3.7}}], "rates": {"100 °C": {"prefactor_THz": 740.0, "log10_of_the_rate_per_second": {"r²SCAN": 3.5, "HSE06": 3.9, "DD-PBE0": 3.7, "HISS": 2.1, "HSE06, relaxed": 3.8}, "range_in_decades": 1.8}, "250 °C": {"prefactor_THz": 580.0, "log10_of_the_rate_per_second": {"r²SCAN": 6.1, "HSE06": 6.4, "DD-PBE0": 6.4, "HISS": 5.6, "HSE06, relaxed": 6.4}, "range_in_decades": 0.8}, "400 °C": {"prefactor_THz": 530.0, "log10_of_the_rate_per_second": {"r²SCAN": 7.6, "HSE06": 7.8, "DD-PBE0": 7.8, "HISS": 7.5, "HSE06, relaxed": 7.8}, "range_in_decades": 0.3}}, "notes": ["Its rates count the other saddle given too, while the barrier and the prefactor beside them are those of r²SCAN's highest alone. A height over it is from single points at both saddles, as the search left them, with spin tested only at a narrow gap. Relaxed HSE06 takes HSE06's."]}]}, {"charge": "0", "start": {"vacant_O_site_in_the_perfect_film": {"its_metals_(and_how_many_O_each_has)": "Zn at 1.91 Å (5 O), Zn at 1.95 Å (4 O), Zn at 1.96 Å (4 O), In at 2.18 Å (6 O)", "Bader_charge_e": -1.29, "electron's_potential_energy_over_the_mean_at_O_eV": 0.32}, "trapped_electrons": {"of_the_highest_filled_level": "Zn with 2 O has 17% (and gains 0.63 e), Zn with 3 O has 12% (and gains 0.34 e), Zn with 3 O has 10% (and gains 0.24 e)", "closest_of_those_metals": "Zn–Zn at 2.42 Å, against 3.34 in the perfect film"}}, "search": "13 relaxations at neighbouring places, 11 NEBs and 13 saddles", "ionising": "It can give electrons to the conduction band. In r²SCAN the lowest such way found has its top 0.53 eV over the start. That is only an upper bound, and has no rate, since the band lies well over its true edge at this k-point. That way is lower than any hop that was found at this charge, so in r²SCAN it would probably ionise first.", "hops": [{"hop": "the vacancy moves", "saddles_on_the_way": 1, "film's_change": {"furthest_move": "O by 3.07 Å", "move_over_0.5_Å": "2 O", "bonds_broken": "1 In–O and 4 Zn–O", "bonds_made": "4 Zn–O"}, "saddle": {"its_unstable_mode_moves_most": "O", "moving_O's_metals": "Zn at 1.82 Å (3 O), In at 2.06 Å (5 O), Ga at 2.12 Å (5 O)", "atoms_within_3.5_Å_of_the_moving_O_xyz": "O 0.00 0.00 0.00; Zn 1.23 0.36 -1.30; In -0.13 -2.03 0.32; Ga -1.93 0.75 0.47; O -2.25 -1.15 0.43; O -2.01 1.53 -1.23; Zn 2.35 -0.96 1.42; O 2.94 -0.13 -0.37; O -1.34 1.44 2.25; O 0.19 3.06 0.10; In -0.24 -0.29 3.09; O 1.67 -2.54 -1.17; Zn -1.79 0.59 -2.82; O 1.72 1.73 -2.46; Zn 0.18 2.82 2.03", "imaginary_wavenumber_cm⁻¹": 103}, "end": {"trapped_electrons": {"of_the_highest_filled_level": "Zn with 3 O has 15% (and gains 0.36 e), In with 5 O has 15% (and gains 0.59 e), In with 5 O has 6% (and gains 0.18 e)", "closest_of_those_metals": "Zn–In at 2.62 Å, against 3.03 in the perfect film"}, "metals_about_the_emptied_site": "In2Zn2"}, "end_over_the_start_eV": {"r²SCAN": -0.1, "HSE06": -0.16, "DD-PBE0": -0.16, "HISS": -0.19, "HSE06, relaxed": -0.15}, "barrier_eV": {"r²SCAN": 1.74, "HSE06": 1.87, "DD-PBE0": 1.94, "HISS": 2.18}, "barrier's_range_across_methods": {"eV": 0.44, "percent_of_their_mean": 23}, "zero-point_change_eV": -0.05, "rates": {"100 °C": {"prefactor_THz": 770.0, "log10_of_the_rate_per_second": {"HSE06": -10.3, "DD-PBE0": -11.3, "HISS": -14.5}, "range_in_decades": 4.2}, "250 °C": {"prefactor_THz": 720.0, "log10_of_the_rate_per_second": {"HSE06": -3.1, "DD-PBE0": -3.8, "HISS": -6.1}, "range_in_decades": 3.0}, "400 °C": {"prefactor_THz": 700.0, "log10_of_the_rate_per_second": {"HSE06": 0.9, "DD-PBE0": 0.3, "HISS": -1.5}, "range_in_decades": 2.3}}, "notes": ["At the saddle, in r²SCAN, the highest filled level lies over the conduction edge or within 0.3 eV of it, so in a larger cell the band may take its electrons.", "At the saddle, relaxing in HSE06 led to another structure, with a move of 0.7 Å, so that has no value."]}]}], "note_on_the_runs": "A run of rough relaxations has up to four, with the time of all and the steps of the longest.", "run_times": ["rough r²SCAN relaxations of a search, in our DFT code, 7 runs (155 atoms): 46 to 354 s each on 8 vCPUs (AMD EPYC).", "rough r²SCAN bands, with their saddles and descents, in our DFT code, 30 runs (155 atoms): 161 to 1,802 s each on 8 vCPUs (AMD EPYC).", "r²SCAN saddle search and single point, in our DFT code, 5 runs (155 atoms): 248 to 377 s each on 8 vCPUs (AMD EPYC).", "single points in HSE06, DD-PBE0, HISS, with the search for lower states, in our DFT code, 8 runs (155 atoms): 36 to 102 s each on one H200.", "HSE06 saddle search and single point, in our DFT code, 4 runs (155 atoms): 23 to 68 s each on one H200.", "r²SCAN relaxation and single point, in our DFT code, 4 runs (155 atoms): 214 to 239 s each on 8 vCPUs (AMD EPYC).", "HSE06 relaxation and single point, in our DFT code, 4 runs (155 atoms): 22 to 27 s each on one H200.", "the whole cell's rough r²SCAN force constants, by finite differences, in our DFT code, 6 runs (155 atoms): 135 to 184 s each on one H200.", "the whole cell's rough r²SCAN force constants, by finite differences, in our DFT code (155 atoms): 175 s on one H100.", "single points in r²SCAN, HSE06, DD-PBE0, HISS, with the search for lower states, in our DFT code, 2 runs (155 atoms): 43 to 45 s each on one H100."]}